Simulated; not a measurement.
{"material": "Fm-3m Ca(111) on P6₃/mmc SrIn₂P₂(0001)", "family": "metals on semiconductors and insulators", "design": {"substrate": "SrIn2P2", "film": "Ca", "fit": 1}, "method": "One abrupt interface between two stoichiometric slabs in vacuum, at 0 K, with the film strained to the substrate. Indices are on the axes of each space group's standard setting. Each crystal was relaxed beforehand in r²SCAN+rVV10 in VASP. The learned potential PET-MAD ranked its faces and endings, and with D3 chose the arrangement, and but for magnetic metals and some other magnets set the film's thinning and inner displacements and each slab's far face, which DFT holds as they are. r²SCAN+rVV10 in our DFT code (PAW, 480 eV, dipole correction) relaxed up to 6 Å on each side of the interface, and the same atoms of each slab alone, for up to three pairs of endings. The values are those of the pair with the highest work of separation less the cost of its two cuts, which is the potential's less what the bare slabs gain in DFT. Band edges are those of the unstrained bulk crystals in HSE06, plus any spin–orbit shift from r²SCAN in VASP, lined up by the atoms' potentials in each slab's middle, and followed to the interface along any field there.", "check_against_measurements": {"summary": "The barriers were compared with published measurements on 249 pairs, whatever face was measured and with a pair's two barriers related by its measured gap, and were 0.45 eV off for electrons and 0.53 for holes (root mean square), with the largest misses on wide gaps. Their differences between two substrates under one metal beat predicting none, though for electrons only narrowly without the gaps of over 5 eV, but those between two metals on one substrate didn't: they were 0.44 eV off against 0.38, though 70% of those measured at 0.2 eV or more had the right sign. The works were compared with those of 62 pairs, mostly from liquid drops on ceramics or glass and then raised by 28% (the median by which the solid metals' calculated surface energies exceed their liquids' measured surface tensions), and were 0.76 J/m² too high on average, most of all on nitrides, SiC and diamond, and their differences were worse than predicting none (1.04 against 0.54 J/m²). The dipole is unchecked. Where two metals' barriers were calculated to differ by 0.65 eV or more, the measured difference was typically a third of that, so a ranking of metals is the calculation's, and may not hold in real contacts. The 25 electron barriers that were calculated at 0.6 eV or less, with 1.5 eV or more for holes, were 0.5 eV too low on average. About a fifth of the library was added after this comparison: most of its magnets, ordered alloys and semimetals, every crystal of over 24 atoms, and those with Pr, Nd or a noble gas. Eleven electron barriers with those metals, seven of them Cr's, were then 0.77 eV off, or 0.43 without Cr on BN, which was 2.2 eV too low. Three more were stopped unfinished.", "properties": {"electron barrier": {"bar": "missed, with an error in a change of substrate of 0.63 eV, against a bar of 0.40 and 1.31 for predicting no change", "least_change_taken_as_resolved": "0.65 eV"}, "hole barrier": {"bar": "missed, with an error in a change of substrate of 0.80 eV, against a bar of 0.40 and 1.71 for predicting no change", "least_change_taken_as_resolved": "0.8 eV"}}, "failed": {"a barrier's change between two metals on one substrate": "an error of 0.44 eV, against a bar of 0.40 and 0.38 for predicting no change", "work of separation": "an error in a change of 1.04 J/m², against a bar of 0.45 and 0.54 for predicting no change"}}, "known_limit": "Against measurements of liquid metals on crystals with a gap, this method's works of separation did worse than predicting no change. They are those of ideal, clean faces, and can be many times the measured ones, above all on diamond, SiC and nitrides.", "warnings": ["Nothing tests how far the two crystals would react in time, or whether this interface could be grown. Other faces, endings or oxygen contents can give very different values."], "caution": "Some of these results are doubtful; see the notes after them.", "substrate": {"formula": "SrIn2P2", "space_group": "P6_3/mmc", "lattice_lengths_A": [4.108, 4.108, 17.88], "face": "(0001)", "cells_in_the_ending": 1, "outer_planes_before_relaxing": "In, P at 1.1 Å", "on_the_relaxed_bare_face": "each element's outermost atom lies at a depth of 0.0 Å for In, 1.1 Å for P and 3.1 Å for Sr", "hse06_gap_eV": 1.0, "r2scan_rvv10_gap_without_spin_orbit_coupling_eV": 0.78, "spin_orbit_coupling_included": true, "bare_ionisation_energy_eV": 4.52, "bare_electron_affinity_eV": 3.52}, "film": {"formula": "Ca", "space_group": "Fm-3m", "lattice_lengths_A": [5.555, 5.555, 5.555], "face": "(111)", "cells_in_the_ending": 1, "outer_planes_before_relaxing": "Ca, Ca at 3.2 Å", "note": "The lattice lengths are the unstrained crystal's, and the bare levels the strained film's.", "bare_work_function_eV": 2.91}, "fit": "1 cell of Ca(111) on 1 of SrIn₂P₂(0001), with [01-1] along [11-20], in 14.6 Å² and 19 atoms; the film is strained by +4.6% and +4.6% in the plane and −1.5% along its normal", "values": {"electron_barrier_eV": 0.65, "hole_barrier_eV": 0.35, "work_of_separation_J_per_m2": 2.39, "shortest_distance_across_A": 3.24, "interface_dipole_eV": -1.26}, "standard_errors": {}, "definitions": {"electron_barrier_eV": "The substrate's conduction edge less the Fermi level.", "hole_barrier_eV": "The Fermi level less the substrate's valence edge.", "work_of_separation_J_per_m2": "The energy to part the interface into two relaxed slabs, with the film still strained.", "shortest_distance_across_A": "The shortest distance between an atom of the substrate and one of the film.", "interface_dipole_eV": "How far joining raises the film's levels against the substrate's, from where a common vacuum level puts them."}, "search": ["the learned potential PET-MAD, with D3's dispersion, relaxed 32 placings, and has a work of separation of 2.27 J/m² for this one", "SrIn₂P₂ ends, before relaxing and in one cell of its face, in In, P at 1.1 Å"], "other_endings": [], "bonding": "shortest distance across 3.24 Å (Ca–In, the film's atom first); contacts within 1.17 times their covalent radii and 0.7 Å of both atoms' shortest: Ca–In 20.5 per nm² at 3.24 Å", "structure": {"cell_A": [[4.108, 0.0, 0.0], [-2.054, 3.557, 0.0], [0.0, 0.0, 50.4]], "symbols": "In P Sr P In In P Sr P In In P Sr P In Ca Ca Ca Ca", "substrate_atoms": 15, "positions_from_the_learned_potential_A": [[2.05, 1.19, 7.32], [0.0, 2.37, 8.53], [0.0, 0.0, 10.46], [2.05, 1.19, 12.44], [0.0, 2.37, 13.57], [0.0, 2.37, 16.35], [2.05, 1.19, 17.49], [0.0, 0.0, 19.43], [0.0, 2.37, 21.38], [2.05, 1.19, 22.51], [2.05, 1.19, 25.29], [0.0, 2.37, 26.43], [2.05, 3.56, 28.38], [2.05, 1.19, 30.3], [0.0, 2.37, 31.49], [2.04, 1.17, 43.08], [2.05, 3.54, 40.0], [-0.0, 2.37, 36.84], [2.06, 1.18, 33.7]], "relaxed_positions_A": [[2.05, 1.19, 7.32], [0.0, 2.37, 8.53], [0.0, 0.0, 10.46], [2.05, 1.19, 12.44], [0.0, 2.37, 13.57], [0.0, 2.37, 16.35], [2.05, 1.19, 17.49], [0.0, 0.0, 19.43], [0.0, 2.37, 21.38], [2.05, 1.19, 22.51], [2.05, 1.19, 25.29], [0.0, 2.37, 26.43], [2.05, 3.56, 28.36], [2.05, 1.19, 30.31], [-0.0, 2.37, 31.47], [2.04, 1.18, 43.11], [2.05, 3.55, 40.02], [-0.0, 2.37, 36.84], [2.05, 1.18, 33.68]], "largest_force_eV_per_A": 0.026}, "notes_on_the_results": {"warnings": ["The slab of SrIn₂P₂ carries a field, by which its levels are put 0.25 eV lower at the interface than in its middle. The values are less sure for that.", "Alone, the slab of SrIn₂P₂ has states deep in its gap, as a face that isn't fully reconstructed does. Its bare levels, the dipole and the work may therefore be far from a real surface's, and so may the line-up where the crystals hardly bond."]}, "run_times": ["structure search with the learned potential PET-MAD and D3 (19 atoms): 67 s on 16 vCPUs (AMD EPYC).", "r²SCAN+rVV10 potentials and edges of a bulk crystal in our DFT code (10 atoms): 7 s on 16 vCPUs (Intel Xeon).", "HSE06 band edges of a bulk crystal in our DFT code (10 atoms): 7 s on 16 vCPUs (AMD EPYC).", "r²SCAN+rVV10 relaxation of a slab in our DFT code, 2 runs (15 to 19 atoms): 44 to 50 s each on 16 vCPUs (AMD EPYC, Intel Xeon).", "r²SCAN+rVV10 single point of a slab in our DFT code, 2 runs (15 to 19 atoms): 24 to 67 s each on 16 vCPUs (AMD EPYC).", "r²SCAN+rVV10 relaxation of a slab in our DFT code (4 atoms): 16 s on 16 vCPUs (AMD EPYC).", "r²SCAN+rVV10 single point of a slab in our DFT code (4 atoms): 16 s on 16 vCPUs (AMD EPYC)."]}